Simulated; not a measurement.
{"series": "Adsorption of compounds of W on θ-TaN(0001), with a full layer of NH in the places of the next N", "what_changes": "the ligands", "about": "These values are gathered from the members' own records, and the series may have further members that aren't given here. A pair of members is compared in the methods that have both. The methods disagree on it if two put it in opposite orders, each by more than any stated margin, and it's otherwise too close to tell if one is within that margin. Signs are counted likewise. A percentage is null where the mean size is within the margin. Agreement between methods doesn't show that they're right.", "quantities": [{"quantity": "adsorption energy, in eV", "methods_and_checks": ["Plane-wave PAW DFT, with one adsorbate in a periodic slab's cell. A learned potential proposed the poses, r²SCAN+rVV10 relaxed the best, and the other functionals took its lowest structure, which they relaxed again on metals and left as it was elsewhere, so another form may be lower in them. Each value is for the lowest structure found in which the adsorbate stays whole, counted from the clean slab and the free adsorbate, and is negative for binding. A member that reacted in every start, or in effect in its lowest structure, is missing. Reactions weren't searched for and no barrier was calculated, so a member with no remark on a lower product may be only metastable too. Members can also differ in their cell, as each one's coverage shows, and unlike surfaces in their slab's thickness and in how fully they're ended."], "members": [{"member": "WCl5", "note": "1.1 per nm²; hydrogen-bonded; counted from a magnetic state of the clean slab, 0.07 eV below its first in r²SCAN+rVV10; its class is unchecked against measurements; its own record has a doubt", "r²SCAN+rVV10": -1.49, "rev-vdW-DF2": -1.17, "vdW-DF2": -1.23}, {"member": "WF6", "note": "1.1 per nm²; no bond to the surface; counted from a magnetic state of the clean slab, 0.07 eV below its first in r²SCAN+rVV10; its class is unchecked against measurements; its own record has a doubt", "r²SCAN+rVV10": -1.0, "rev-vdW-DF2": -0.82, "vdW-DF2": -0.99}, {"member": "W(CO)6", "note": "1.1 per nm²; no bond to the surface; its class is unchecked against measurements", "r²SCAN+rVV10": -0.47, "rev-vdW-DF2": -0.36, "vdW-DF2": -0.43}], "agreement": {"margin": 0.05, "all methods": {"on_each_member's_sign": {"agree": 3, "disagree": 0}, "on_each_pair's_order": {"agree": 3, "disagree": 0}}, "rev-vdW-DF2 against r²SCAN+rVV10": {"on_each_member's_sign": {"agree": 3, "disagree": 0}, "on_each_pair's_order": {"agree": 3, "disagree": 0}, "mean_difference": 0.203, "mean_absolute_difference_as_percent_of_the_mean_size": 20.6, "mean_absolute_difference_in_changes_between_members_as_percent_of_their_mean_size": 20.6}, "vdW-DF2 against r²SCAN+rVV10": {"on_each_member's_sign": {"agree": 3, "disagree": 0}, "on_each_pair's_order": {"agree": 3, "disagree": 0}, "mean_difference": 0.103, "mean_absolute_difference_as_percent_of_the_mean_size": 10.5, "mean_absolute_difference_in_changes_between_members_as_percent_of_their_mean_size": 24.5}}}]}